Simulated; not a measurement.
{"formula": "Ba2GdCu5S6", "space_group": "C2/m", "property": "orbital make-up of the electronic states", "method": {"name": "r²SCAN, with Löwdin's projections of the states", "program": "our DFT code", "known_error": "In our tests on 61 crystals, our DFT code and VASP agreed within 0.05 eV on a centre and 1 point on a share nine times in ten, but another choice of orbitals often changes a share by 10 to 60% of itself, and typically moves a centre by 0.1 eV, or by 0.3 for an early metal's d and 0.7 for a metal's p."}, "notes": ["Our DFT code projects the states on free atoms' orbitals, made orthogonal by Löwdin's method, and our own script averages over energy, so counts and shares are approximate.", "A shell's centre is the mean energy of the middle 80% of its filled states, over all its element's atoms, and its marks are the means around their 10% and 90% points. Its count includes its share of the bonds, so a formally empty shell has one too.", "r²SCAN puts Gd's filled 4f states about 3 eV too high, and its empty ones too low.", "Energies are from the valence-band top, and states are counted down to −12 eV, or −17 for Ba 5p, Gd 5d and S 3p. A shell may have gaps between its marks, so its centre is a mean and needn't be a level. Weight in a distant band can pull a mark far out, and the centre too.", "The shares of the highest filled and the lowest empty state are means over any states that are degenerate with them. Those within 0.3 eV can differ, since a flatter band nearby can outweigh that state.", "The rest of the states lies in shells that aren't named, such as most elements' outer s, or in no orbital, as between the atoms. Most metals' empty p shells aren't projected on, so their neighbours' counts and shares take in part of that weight.", "The empty d shell of Ba is projected on for the shares, and not for the counts.", "The d shells of Ba and Gd are wide enough to take in part of the neighbours' states, so their weight in the filled states can be too high.", "These states are calculated without spin–orbit coupling, which would split Ba 5p and Gd 4f.", "The remaining notes are on the crystal's structure and ground state.", "The gap in r²SCAN is typically 20 to 30% too narrow, by our tests.", "r²SCAN can choose the wrong magnetic order, or give one to a crystal that really has none."], "values": {"filled_shells": {"Ba 5p": {"electrons_per_atom": 6.0, "centre_eV": -13.25, "lower_mark_eV": -14.2, "upper_mark_eV": -12.4}, "Gd 5d": {"electrons_per_atom": 2.0, "centre_eV": null, "lower_mark_eV": null, "upper_mark_eV": -1.4}, "Gd 4f": {"electrons_per_atom": 7.1, "centre_eV": -5.09, "lower_mark_eV": -5.2, "upper_mark_eV": -4.9}, "Cu 3d": {"electrons_per_atom": 9.8, "centre_eV": -2.17, "lower_mark_eV": -4.0, "upper_mark_eV": -0.9}, "S 3p": {"electrons_per_atom": 5.1, "centre_eV": -3.58, "lower_mark_eV": -5.5, "upper_mark_eV": -0.9}}, "shares_within_0.3_eV_of_the_valence_band_top_percent": {"Cu 3d": 51, "S 3p": 43, "Ba 5d": 1, "Gd 5d": 1, "Gd 4f": 1, "the rest": 3}, "shares_within_0.3_eV_of_the_conduction_band_bottom_percent": {"Gd 5d": 40, "Ba 5d": 33, "S 3p": 8, "Cu 3d": 5, "Gd 4f": 3, "the rest": 10}, "shares_of_the_highest_filled_state_percent": {"Cu 3d": 48, "S 3p": 48, "Gd 4f": 1, "Ba 5d": 1, "the rest": 2}, "shares_of_the_lowest_empty_state_percent": {"Gd 5d": 39, "Ba 5d": 35, "S 3p": 8, "Cu 3d": 8, "the rest": 9}}, "structure": {"cell": {"a": 13.79, "b": 4.035, "c": 10.208, "beta": 91.79}, "sites": [["Ba", "4i", 0.2604, 0, 0.7701], ["Gd", "2a", 0, 0, 0], ["Cu", "2d", 0, 0.5, 0.5], ["Cu", "4i", 0.1135, 0, 0.4725], ["Cu", "4i", 0.4691, 0, 0.2489], ["S", "4i", 0.0626, 0, 0.2576], ["S", "4i", 0.3498, 0, 0.4272], ["S", "4i", 0.3694, 0, 0.0601]], "relaxed_in": "r²SCAN", "starting_structure": "a guess, made by putting other elements into another crystal's structure, and relaxing or resizing it with learned potentials"}, "ground_state": {"method": "r²SCAN", "program": "our DFT code", "energy_above_hull_meV_per_atom": 3, "magnetic_order": "antiferromagnetic"}, "notes_on_the_results": {"notes": ["Part of Gd 5d lies far down, among the s bands, which pull its lower mark down to −13.0 eV, and can pull its centre too, which comes out at −4.43 eV, so neither is given as a value.", "The highest energy at which Ba 5p holds most of the states is −12.61 eV, and the next band begins 0.05 eV above that."]}, "run_times": {"this_property": ["Our DFT code, r²SCAN single point with density of states, 2 runs (28 atoms, 48 k-points, 384-point k-mesh for the density of states, spin-polarised): 3.4 to 10 min each on 16 vCPUs.", "Of these, the runs added for the analysis of the shells (methods run: r²SCAN) used 2.8 vCPU-hours.", "Of these, the runs added for the analysis of the band edges (methods run: r²SCAN) used 54 vCPU-minutes.", "A calculation may also rest on runs that weren't added for it."]}}